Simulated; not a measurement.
{"formula": "YNi2Sn", "space_group": "Fm-3m", "property": "Bader charges", "method": {"name": "r²SCAN, with Bader's analysis of the density", "program": "our DFT code", "known_error": "In our tests on over 100 crystals, our DFT code's and VASP's mean charges of an element differed by 0.01 e in the median, and by about 0.3 e at most, in perchlorates, where our DFT code's match a calculation with all the electrons."}, "notes": ["A Bader charge is not an oxidation state: in a salt it's usually smaller, and in an alloy it also counts how the atoms share the space.", "Our own script averages the atoms' charges, and gives any maximum of the density on a bond between two like atoms of a non-metal or metalloid to those atoms.", "Electrons between the atoms, as in an electride, count as an atom's unless the density has a maximum there.", "The values leave out spin–orbit coupling."], "caution": "The crystal's structure or ground state is in some doubt; see the notes after the results.", "values": {"mean_charges_e": {"Y": 1.56, "Ni": -0.64, "Sn": -0.28}, "mean_basin_volumes_Å3": {"Y": 13.8, "Ni": 15.8, "Sn": 21.4}}, "structure": {"cell": {"a": 6.441}, "sites": [["Y", "4a", 0, 0, 0], ["Ni", "8c", 0.25, 0.25, 0.25], ["Sn", "4b", 0.5, 0.5, 0.5]], "relaxed_in": "r²SCAN", "starting_structure": "a guess, made by putting other elements into a known structure and scaling its cell"}, "ground_state": {"method": "r²SCAN", "program": "our DFT code", "energy_above_hull_meV_per_atom": 109, "magnetic_order": "none"}, "notes_on_the_results": {"notes": ["The remaining notes are on the crystal's structure and ground state.", "Another structure of this formula, one built by analogy with a form of YPt₂Sn, in space group P6_3/mmc, lies 79 meV per atom below the crystal."]}, "run_times": {"this_property": ["Our DFT code, r²SCAN single point with Bader charges (4 atoms, 15×15×15 k-mesh): 21 s on 4 vCPUs (Intel Xeon)."]}}